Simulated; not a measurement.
{"formula": "YPt5", "space_group": "P6/mmm", "property": "orbital make-up of the electronic states", "method": {"name": "r²SCAN, with Löwdin's projections of the states", "program": "our DFT code", "known_error": "In our tests on 61 crystals, our DFT code and VASP agreed within 0.05 eV on a centre and 1 point on a share nine times in ten, but another choice of orbitals often changes a share by 10 to 60% of itself, and typically moves a centre by 0.1 eV, or by 0.3 for an early metal's d and 0.7 for a metal's p."}, "notes": ["Our DFT code projects the states on free atoms' orbitals, made orthogonal by Löwdin's method, and our own script averages over energy, so counts and shares are approximate.", "A shell's centre is the mean energy of the middle 80% of its filled states, over all its element's atoms, and its marks are the means around their 10% and 90% points. Its count includes its share of the bonds, so a formally empty shell has one too.", "Energies are from the Fermi level, and states are counted down to −12 eV, or −17 for Y 4d. A shell may have gaps between its marks, so its centre is a mean and needn't be a level. Weight in a distant band can pull a mark far out, and the centre too.", "Densities of states are of both spins, and are converged to about 5%, except beside narrow peaks and in dips. Those at the Fermi level are averaged over about 0.1 eV, so beside a steep edge they take in its tail.", "The rest of the states lies in shells that aren't named, such as most elements' outer s, or in no orbital, as between the atoms. Most metals' empty p shells aren't projected on, so their neighbours' counts and shares take in part of that weight.", "The d shell of Y is wide enough to take in part of the neighbours' states, so its weight in the filled states and at the Fermi level can be too high.", "These states are calculated without spin–orbit coupling, which would split Pt 5d."], "structure": {"cell": {"a": 5.308, "c": 4.435}, "sites": [["Y", "1a", 0, 0, 0], ["Pt", "2c", "1/3", "2/3", 0], ["Pt", "3g", 0.5, 0, 0.5]], "relaxed_in": "r²SCAN", "starting_structure": "a guess, made by putting other elements into another crystal's structure, and relaxing or resizing it with learned potentials"}, "values": {"filled_shells": {"Y 4d": {"electrons_per_atom": 1.8, "centre_eV": -3.3, "lower_mark_eV": -6.2, "upper_mark_eV": -0.9}, "Pt 5d": {"electrons_per_atom": 8.9, "centre_eV": -3.49, "lower_mark_eV": -6.0, "upper_mark_eV": -1.1}}, "states_at_the_fermi_level_per_eV_per_atom": 0.66, "mean_states_per_eV_per_atom_in_ranges_from_the_fermi_level": {"−1.5 to 0 eV": 0.89, "−0.3 to 0 eV": 0.64, "0 to 0.3 eV": 0.68, "0 to 1.5 eV": 0.47}, "shares_at_the_fermi_level_percent": {"Pt 5d": 79, "Y 4d": 6, "the rest": 15}, "states_at_the_fermi_level_per_eV_per_atom_of_its_element": {"Y 4d": 0.24, "Pt 5d": 0.62}}, "ground_state": {"method": "r²SCAN", "program": "our DFT code", "energy_above_hull_meV_per_atom": 0, "magnetic_order": "none"}, "notes_on_the_results": {"notes": ["Within 1.5 eV of the Fermi level the density of states, per eV and atom and averaged over about 0.1 eV, is highest (1.90) at the lower end of that range. Within 1.5 eV of the Fermi level it is lowest (0.29) at +0.85 eV."]}, "run_times": {"this_property": ["Our DFT code, r²SCAN single point with density of states (6 atoms, 8×8×8 k-mesh, 2,940-point k-mesh for the density of states): 29 s on 4 vCPUs (AMD EPYC)."]}}